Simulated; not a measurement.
{"series": "Ordered monolayers: R = pentafluorophenyl; bare rutile TiO₂(110); 3.49 molecules per nm²", "what_changes": "the head", "about": "These values are gathered from the members' own records, and the series may have further members that aren't given here. A pair of members is compared in the methods that have both. The methods disagree on it if two put it in opposite orders, each by more than any stated margin, and it's otherwise too close to tell if one is within that margin. Signs are counted likewise. A percentage is null where the mean size is within the margin. Agreement between methods doesn't show that they're right.", "quantities": [{"quantity": "the energy of the equation, per molecule, in eV", "methods_and_checks": ["Plane-wave PAW DFT in VASP 6.6.1, at 0 K with no vibrations. rev-vdW-DF2 relaxed the structures, and r²SCAN+rVV10, optB88-vdW and BEEF-vdW are single points on those. These calculations missed our marks against measured monolayers, as their changes of work function are off by 69 to 87%, mostly too negative, and their energies are unchecked. A second, harder search of 55 random layers found a packing over 0.1 eV lower for 3 of them, by up to 0.3 eV (16%). It moved their changes of work function, which depend strongly on the packing, by about 0.14 eV (12%) on average, and by up to 1.6 eV."], "members": [{"member": "R–COOH → RCOO* + H*", "rev-vdW-DF2": -2.0, "r²SCAN+rVV10": -2.26, "optB88-vdW": -2.29, "BEEF-vdW": -1.56}, {"member": "R–SH → RS* + H*", "note": "Not every molecule has a bond to the face, going by distances. Protons moved as it relaxed. In each cell the molecules have given 1 to the face, where by the equation they give 2. The values are of the relaxed structure.", "rev-vdW-DF2": -1.0, "r²SCAN+rVV10": -1.21, "optB88-vdW": -1.25, "BEEF-vdW": -0.73}], "agreement": {"margin": 0.1, "all methods": {"on_each_member's_sign": {"agree": 2, "disagree": 0}, "on_each_pair's_order": {"agree": 1, "disagree": 0}}, "r²SCAN+rVV10 against rev-vdW-DF2": {"on_each_member's_sign": {"agree": 2, "disagree": 0}, "on_each_pair's_order": {"agree": 1, "disagree": 0}, "mean_difference": -0.235, "mean_absolute_difference_as_percent_of_the_mean_size": 15.7, "mean_absolute_difference_in_changes_between_members_as_percent_of_their_mean_size": 5.0}, "optB88-vdW against rev-vdW-DF2": {"on_each_member's_sign": {"agree": 2, "disagree": 0}, "on_each_pair's_order": {"agree": 1, "disagree": 0}, "mean_difference": -0.27, "mean_absolute_difference_as_percent_of_the_mean_size": 18.0, "mean_absolute_difference_in_changes_between_members_as_percent_of_their_mean_size": 4.0}, "BEEF-vdW against rev-vdW-DF2": {"on_each_member's_sign": {"agree": 2, "disagree": 0}, "on_each_pair's_order": {"agree": 1, "disagree": 0}, "mean_difference": 0.355, "mean_absolute_difference_as_percent_of_the_mean_size": 23.7, "mean_absolute_difference_in_changes_between_members_as_percent_of_their_mean_size": 17.0}}}, {"quantity": "the change of work function, in eV", "methods_and_checks": ["Plane-wave PAW DFT in VASP 6.6.1, at 0 K with no vibrations. rev-vdW-DF2 relaxed the structures, and r²SCAN+rVV10, optB88-vdW and BEEF-vdW are single points on those. These calculations missed our marks against measured monolayers, as their changes of work function are off by 69 to 87%, mostly too negative, and their energies are unchecked. A second, harder search of 55 random layers found a packing over 0.1 eV lower for 3 of them, by up to 0.3 eV (16%). It moved their changes of work function, which depend strongly on the packing, by about 0.14 eV (12%) on average, and by up to 1.6 eV."], "members": [{"member": "R–COOH → RCOO* + H*", "rev-vdW-DF2": 0.07, "r²SCAN+rVV10": 0.05, "optB88-vdW": 0.09, "BEEF-vdW": 0.21}, {"member": "R–SH → RS* + H*", "note": "Not every molecule has a bond to the face, going by distances. Protons moved as it relaxed. In each cell the molecules have given 1 to the face, where by the equation they give 2. The values are of the relaxed structure.", "rev-vdW-DF2": 0.69, "r²SCAN+rVV10": 0.7, "optB88-vdW": 0.7, "BEEF-vdW": 0.78}], "agreement": {"margin": 0.3, "all methods": {"on_each_member's_sign": {"agree": 1, "disagree": 0, "too_close_to_tell": 1}, "on_each_pair's_order": {"agree": 1, "disagree": 0}}, "r²SCAN+rVV10 against rev-vdW-DF2": {"on_each_member's_sign": {"agree": 1, "disagree": 0, "too_close_to_tell": 1}, "on_each_pair's_order": {"agree": 1, "disagree": 0}, "mean_difference": -0.005, "mean_absolute_difference_as_percent_of_the_mean_size": 3.9, "mean_absolute_difference_in_changes_between_members_as_percent_of_their_mean_size": 4.8}, "optB88-vdW against rev-vdW-DF2": {"on_each_member's_sign": {"agree": 1, "disagree": 0, "too_close_to_tell": 1}, "on_each_pair's_order": {"agree": 1, "disagree": 0}, "mean_difference": 0.015, "mean_absolute_difference_as_percent_of_the_mean_size": 3.9, "mean_absolute_difference_in_changes_between_members_as_percent_of_their_mean_size": 1.6}, "BEEF-vdW against rev-vdW-DF2": {"on_each_member's_sign": {"agree": 1, "disagree": 0, "too_close_to_tell": 1}, "on_each_pair's_order": {"agree": 1, "disagree": 0}, "mean_difference": 0.115, "mean_absolute_difference_as_percent_of_the_mean_size": 30.3, "mean_absolute_difference_in_changes_between_members_as_percent_of_their_mean_size": 8.1}}}]}